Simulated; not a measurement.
{"formula": "La5Gd3O12", "space_group": "P1", "property": "Bader charges", "method": {"name": "r²SCAN, with Bader's analysis of the density", "program": "our DFT code", "known_error": "In our tests on over 100 crystals, our DFT code's and VASP's mean charges of an element differed by 0.01 e in the median, and by about 0.3 e at most, in perchlorates, where our DFT code's match a calculation with all the electrons."}, "notes": ["A Bader charge is not an oxidation state: in a salt it's usually smaller, and in an alloy it also counts how the atoms share the space.", "Our own script averages the atoms' charges, and gives any maximum of the density on a bond between two like atoms of a non-metal or metalloid to those atoms.", "The remaining notes are on the crystal's structure and ground state.", "The gap in r²SCAN is typically 20 to 30% too narrow, by our tests.", "r²SCAN can choose the wrong magnetic order, or give one to a crystal that really has none."], "caution": "The crystal's structure or ground state is in some doubt; see the notes after the results.", "values": {"mean_charges_e": {"La": 2.1, "Gd": 2.12, "O": -1.41}, "mean_basin_volumes_Å3": {"La": 19.8, "Gd": 15.8, "O": 16.7}}, "structure": {"cell": {"a": 9.636, "b": 9.663, "c": 9.665, "alpha": 109.42, "beta": 109.34, "gamma": 109.43}, "sites": [["La", "1a", 0, 0, 0], ["La", "1a", 0.0011, 0.5035, 0.5103], ["La", "1a", 0.2249, 0.7523, 0.9771], ["La", "1a", 0.2512, 0.47, 0.2298], ["La", "1a", 0.4983, 0.4943, 0.0012], ["La", "1a", 0.5083, 0.0131, 0.5176], ["La", "1a", 0.7235, 0.7509, 0.4815], ["La", "1a", 0.7535, 0.0331, 0.2878], ["La", "1a", 0.7743, 0.25, 0.0316], ["La", "1a", 0.9771, 0.7293, 0.2574], ["Gd", "1a", 0.0337, 0.2824, 0.7562], ["Gd", "1a", 0.253, 0.9751, 0.7284], ["Gd", "1a", 0.2839, 0.2553, 0.5397], ["Gd", "1a", 0.4691, 0.221, 0.2594], ["Gd", "1a", 0.5277, 0.7785, 0.7553], ["Gd", "1a", 0.7481, 0.531, 0.7828], ["O", "1a", 0.0074, 0.7678, 0.036], ["O", "1a", 0.0354, 0.5123, 0.275], ["O", "1a", 0.038, 0.2647, 0.5016], ["O", "1a", 0.2299, 0.2359, 0.2793], ["O", "1a", 0.2362, 0.9858, 0.4755], ["O", "1a", 0.2543, 0.0233, 0.9809], ["O", "1a", 0.2531, 0.2258, 0.7697], ["O", "1a", 0.2676, 0.5336, 0.0121], ["O", "1a", 0.2748, 0.7352, 0.7477], ["O", "1a", 0.4633, 0.7354, 0.4875], ["O", "1a", 0.4729, 0.9697, 0.2443], ["O", "1a", 0.4844, 0.5283, 0.7579], ["O", "1a", 0.5117, 0.4659, 0.2493], ["O", "1a", 0.5194, 0.0343, 0.7762], ["O", "1a", 0.5408, 0.2814, 0.5357], ["O", "1a", 0.7252, 0.2722, 0.267], ["O", "1a", 0.7308, 0.4627, 0.9826], ["O", "1a", 0.7402, 0.767, 0.2363], ["O", "1a", 0.75, 0.9827, 0.0246], ["O", "1a", 0.7629, 0.7518, 0.7376], ["O", "1a", 0.78, 0.0372, 0.5543], ["O", "1a", 0.9544, 0.4812, 0.7371], ["O", "1a", 0.9855, 0.7556, 0.5299], ["O", "1a", 0.9888, 0.2316, 0.9602]], "relaxed_in": "r²SCAN", "starting_structure": "a guess, made by putting other elements into another crystal's structure, and relaxing or resizing it with learned potentials"}, "ground_state": {"method": "r²SCAN", "program": "our DFT code", "energy_above_hull_meV_per_atom": 14, "magnetic_order": "ferrimagnetic", "kind_of_order_is_decided_in_this_method": false}, "notes_on_the_results": {"notes": ["The remaining notes are on the crystal's structure and ground state.", "The magnetic order is undecided, since the lowest states are too close to rank with confidence.", "The gap depends on the order: in r²SCAN and on the same k-points, another state, with opposed spins and no net moment, has a gap that is 0.06 eV wider."]}, "run_times": {"this_property": ["Our DFT code, r²SCAN single point with Bader charges (40 atoms, 4×4×4 k-mesh, spin-polarised): 5.9 min on 16 vCPUs (AMD EPYC)."]}}